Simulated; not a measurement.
{"series": "Paramagnetic pairs with S on a site of P in zinc-blende GaP, at the charge 0", "what_changes": "its partner (a small v is a vacancy)", "about": "These values are gathered from the members' own records, and the series may have further members that aren't given here. A pair of members is compared in the methods that have both. The methods disagree on it if two put it in opposite orders, each by more than any stated margin, and it's otherwise too close to tell if one is within that margin. Signs are counted likewise. A percentage is null where the mean size is within the margin. Agreement between methods doesn't show that they're right.", "quantities": [{"quantity": "the principal hyperfine coupling of ⁶⁹Ga, for the shell and along the axis where it's largest in HSE06, in MHz", "methods_and_checks": ["These are calculated by DFT in VASP, in HSE06, a dielectric-dependent PBE0, r²SCAN and PBEsol, all at HSE06's static structure, with no spin–orbit coupling. Even in the hybrids, a small isotropic part can be off by tens of per cent or more for that reason, as each record's tests on radicals show. Each cell has one k-point. For the same spin density a coupling goes as 1/S. Against measured couplings, HSE06's median error in size was 7% for nuclei other than transition-metal guests' own, which passed our check, and 39% for those, which missed it: d³ and d⁵ ions were too small, and the d⁷ and d⁸ ions of Co, Ni and Cu too large."], "members": [{"member": "N_P, S = 1/2", "note": "never the lowest charge", "HSE06": 2254.0, "DD-PBE0": 2011.0, "r²SCAN": 2101.0, "PBEsol": 1632.0}, {"member": "v_Ga, S = 1", "note": "another state is close", "HSE06": -25.4, "DD-PBE0": -20.7, "r²SCAN": -23.1, "PBEsol": -14.6}], "agreement": {"margin": 1.0, "all methods": {"on_each_member's_sign": {"agree": 2, "disagree": 0}, "on_each_pair's_order": {"agree": 1, "disagree": 0}}, "DD-PBE0 against HSE06": {"on_each_member's_sign": {"agree": 2, "disagree": 0}, "on_each_pair's_order": {"agree": 1, "disagree": 0}, "mean_difference": -119.0, "mean_absolute_difference_as_percent_of_the_mean_size": 10.9, "mean_absolute_difference_in_changes_between_members_as_percent_of_their_mean_size": 10.9}, "r²SCAN against HSE06": {"on_each_member's_sign": {"agree": 2, "disagree": 0}, "on_each_pair's_order": {"agree": 1, "disagree": 0}, "mean_difference": -75.3, "mean_absolute_difference_as_percent_of_the_mean_size": 6.8, "mean_absolute_difference_in_changes_between_members_as_percent_of_their_mean_size": 6.8}, "PBEsol against HSE06": {"on_each_member's_sign": {"agree": 2, "disagree": 0}, "on_each_pair's_order": {"agree": 1, "disagree": 0}, "mean_difference": -306.0, "mean_absolute_difference_as_percent_of_the_mean_size": 27.8, "mean_absolute_difference_in_changes_between_members_as_percent_of_their_mean_size": 27.8}}}, {"quantity": "the principal hyperfine coupling of ³¹P, for the shell and along the axis where it's largest in HSE06, in MHz", "methods_and_checks": ["These are calculated by DFT in VASP, in HSE06, a dielectric-dependent PBE0, r²SCAN and PBEsol, all at HSE06's static structure, with no spin–orbit coupling. Even in the hybrids, a small isotropic part can be off by tens of per cent or more for that reason, as each record's tests on radicals show. Each cell has one k-point. For the same spin density a coupling goes as 1/S. Against measured couplings, HSE06's median error in size was 7% for nuclei other than transition-metal guests' own, which passed our check, and 39% for those, which missed it: d³ and d⁵ ions were too small, and the d⁷ and d⁸ ions of Co, Ni and Cu too large."], "members": [{"member": "N_P, S = 1/2", "note": "never the lowest charge", "HSE06": 135.0, "DD-PBE0": 124.0, "r²SCAN": 123.0, "PBEsol": 99.3}, {"member": "v_Ga, S = 1", "note": "another state is close", "HSE06": 399.0, "DD-PBE0": 350.0, "r²SCAN": 396.0, "PBEsol": 307.0}], "agreement": {"margin": 1.0, "all methods": {"on_each_member's_sign": {"agree": 2, "disagree": 0}, "on_each_pair's_order": {"agree": 1, "disagree": 0}}, "DD-PBE0 against HSE06": {"on_each_member's_sign": {"agree": 2, "disagree": 0}, "on_each_pair's_order": {"agree": 1, "disagree": 0}, "mean_difference": -30.0, "mean_absolute_difference_as_percent_of_the_mean_size": 11.2, "mean_absolute_difference_in_changes_between_members_as_percent_of_their_mean_size": 14.4}, "r²SCAN against HSE06": {"on_each_member's_sign": {"agree": 2, "disagree": 0}, "on_each_pair's_order": {"agree": 1, "disagree": 0}, "mean_difference": -7.5, "mean_absolute_difference_as_percent_of_the_mean_size": 2.8, "mean_absolute_difference_in_changes_between_members_as_percent_of_their_mean_size": 3.4}, "PBEsol against HSE06": {"on_each_member's_sign": {"agree": 2, "disagree": 0}, "on_each_pair's_order": {"agree": 1, "disagree": 0}, "mean_difference": -63.9, "mean_absolute_difference_as_percent_of_the_mean_size": 23.9, "mean_absolute_difference_in_changes_between_members_as_percent_of_their_mean_size": 21.3}}}]}